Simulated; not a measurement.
{"formula": "MgIrGa5", "space_group": "P4/mmm", "property": "orbital make-up of the electronic states", "method": {"name": "r²SCAN, with Löwdin's projections of the states", "program": "our DFT code", "known_error": "In our tests on 61 crystals, our DFT code and VASP agreed within 0.05 eV on a centre and 1 point on a share nine times in ten, but another choice of orbitals often changes a share by 10 to 60% of itself, and typically moves a centre by 0.1 eV, or by 0.3 for an early metal's d and 0.7 for a metal's p."}, "notes": ["Our DFT code projects the states on free atoms' orbitals, made orthogonal by Löwdin's method, and our own script averages over energy, so counts and shares are approximate.", "A shell's centre is the mean energy of the middle 80% of its filled states, over all its element's atoms, and its marks are the means around their 10% and 90% points. Its count includes its share of the bonds, so a formally empty shell has one too.", "Energies are from the Fermi level, and states are counted down to −12 eV, or −17 for Ga 4s and Ga 4p. A shell may have gaps between its marks, so its centre is a mean and needn't be a level. Weight in a distant band can pull a mark far out, and the centre too.", "Densities of states are of both spins, and are converged to about 5%, except beside narrow peaks and in dips. Those at the Fermi level are averaged over about 0.1 eV, so beside a steep edge they take in its tail.", "The rest of the states lies in shells that aren't named, such as most elements' outer s, or in no orbital, as between the atoms. Most metals' empty p shells aren't projected on, so their neighbours' counts and shares take in part of that weight.", "These states are calculated without spin–orbit coupling, which would split Ir 5d."], "caution": "The crystal's structure or ground state is in some doubt; see the notes after the results.", "structure": {"cell": {"a": 4.518, "c": 5.794}, "sites": [["Mg", "1a", 0, 0, 0], ["Ir", "1b", 0, 0, 0.5], ["Ga", "1c", 0.5, 0.5, 0], ["Ga", "4i", 0, 0.5, 0.2786]], "relaxed_in": "r²SCAN", "starting_structure": "a guess, made by putting other elements into a known structure and scaling its cell"}, "values": {"filled_shells": {"Ir 5d": {"electrons_per_atom": 8.1, "centre_eV": -3.49, "lower_mark_eV": -5.7, "upper_mark_eV": -1.6}, "Ga 4s": {"electrons_per_atom": 1.1, "centre_eV": -6.79, "lower_mark_eV": -10.4, "upper_mark_eV": -2.1}, "Ga 4p": {"electrons_per_atom": 2.2, "centre_eV": -4.26, "lower_mark_eV": -9.0, "upper_mark_eV": -1.0}}, "states_at_the_fermi_level_per_eV_per_atom": 0.25, "mean_states_per_eV_per_atom_in_ranges_from_the_fermi_level": {"−1.5 to 0 eV": 0.32, "−0.3 to 0 eV": 0.22, "0 to 0.3 eV": 0.28, "0 to 1.5 eV": 0.35}, "shares_at_the_fermi_level_percent": {"Ga 4p": 49, "Ga 4s": 25, "Ir 5d": 21, "the rest": 5}, "states_at_the_fermi_level_per_eV_per_atom_of_its_element": {"Ir 5d": 0.38, "Ga 4s": 0.087, "Ga 4p": 0.17}}, "ground_state": {"method": "r²SCAN", "program": "our DFT code", "energy_above_hull_meV_per_atom": 68, "magnetic_order": "none"}, "notes_on_the_results": {"notes": ["Within 1.5 eV of the Fermi level the density of states, per eV and atom and averaged over about 0.1 eV, is highest (0.45) at −1.15 eV. Within 1.5 eV of the Fermi level it is lowest (0.19) at −0.30 eV.", "The remaining notes are on the crystal's structure and ground state.", "The crystal's relaxation moved far from the starting structure."]}, "run_times": {"this_property": ["Our DFT code, r²SCAN single point with density of states (7 atoms, 384 k-points, 2,700-point k-mesh for the density of states): 35 s on 4 vCPUs (AMD EPYC)."]}}